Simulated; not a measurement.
{"series": "Core-level shifts of the host's atoms around a guest on a site of O next to an interstitial Cu in α-Al₂O₃", "what_changes": "the guest and the charge, and with them at times the shape or the kind of site", "about": "These values are gathered from the members' own records, and the series may have further members that aren't given here. A pair of members is compared in the methods that have both. The methods disagree on it if two put it in opposite orders, each by more than any stated margin, and it's otherwise too close to tell if one is within that margin. Signs are counted likewise. A percentage is null where the mean size is within the margin. Agreement between methods doesn't show that they're right.", "quantities": [{"quantity": "the Al 2p shift of the defect's own Al, or else of the one whose bonds it changes most, or if our count of bonds finds none, of the one within 5.5 Å that has the largest initial-state shift, against its own site in the perfect crystal (or, if it's on none, the mean of the sites), in eV", "methods_and_checks": ["Each is a ΔSCF shift in VASP, with a whole core hole, on r²SCAN's structure in a cell of 190 sites, and is positive for a higher binding energy. A small v is a vacancy. This method missed its lab check: r²SCAN's shifts of hosts' atoms were a mean 56% off those measured for the same bonds at surfaces, at interfaces and in films, mostly too large at charged defects and too small at neutral ones, and its shifts of guests were 89% off. That of Si–H in silicon had the wrong sign, and no metal's line was checked. In our tests on a few gas molecules, the frozen core of this PAW file for Al put two Al 2p shifts a mean 0.15 eV (12%) off all-electron ΔSCF's in PySCF."], "members": [{"member": "C_O–Cu_i(-1)", "note": "The Al is on or near a site of its own, 1.9 Å from the nearest part of the defect, and has 5 O at 1.84 to 2.30 Å and 1 C at 1.86 Å.", "r²SCAN": -1.72, "HSE06": -1.68, "PBEsol": -1.61}, {"member": "N_O–Cu_i(0)", "note": "The Al is on or near a site of its own, 1.9 Å from the nearest part of the defect, and has 5 O at 1.83 to 2.17 Å and 1 N at 1.85 Å.", "r²SCAN": -0.53, "HSE06": -0.52, "PBEsol": -0.5}], "agreement": {"margin": 0.1, "all methods": {"on_each_member's_sign": {"agree": 2, "disagree": 0}, "on_each_pair's_order": {"agree": 1, "disagree": 0}}, "HSE06 against r²SCAN": {"on_each_member's_sign": {"agree": 2, "disagree": 0}, "on_each_pair's_order": {"agree": 1, "disagree": 0}, "mean_difference": 0.025, "mean_absolute_difference_as_percent_of_the_mean_size": 2.2, "mean_absolute_difference_in_changes_between_members_as_percent_of_their_mean_size": 2.5}, "PBEsol against r²SCAN": {"on_each_member's_sign": {"agree": 2, "disagree": 0}, "on_each_pair's_order": {"agree": 1, "disagree": 0}, "mean_difference": 0.07, "mean_absolute_difference_as_percent_of_the_mean_size": 6.2, "mean_absolute_difference_in_changes_between_members_as_percent_of_their_mean_size": 6.7}}}]}